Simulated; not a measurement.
{"material": "Fm-3m HfO₂(110) on R-3c IrF₃(10-14)", "family": "junctions of semiconductors and insulators", "design": {"substrate": "IrF3", "film": "HfO2 Fm-3m", "fit": 1}, "method": "One abrupt interface between two stoichiometric slabs in vacuum, at 0 K, with the film strained to the substrate. Indices are on the axes of each space group's standard setting. Each crystal was relaxed beforehand in r²SCAN+rVV10 in VASP. The learned potential PET-MAD ranked its faces and endings, and with D3 chose the arrangement, and but for magnetic metals and some other magnets set the film's thinning and inner displacements and each slab's far face, which DFT holds as they are. r²SCAN+rVV10 in our DFT code (PAW, 480 eV, dipole correction) relaxed up to 6 Å on each side of the interface, and the same atoms of each slab alone, for up to three pairs of endings. The values are those of the pair with the highest work of separation less the cost of its two cuts, which is the potential's less what the bare slabs gain in DFT. Band edges are those of the unstrained bulk crystals in HSE06, plus any spin–orbit shift from r²SCAN in VASP, lined up by the atoms' potentials in each slab's middle, and followed to the interface along any field there.", "check_against_measurements": {"summary": "The valence offsets were compared with published measurements on 103 pairs, whatever face was measured, and the conduction offsets on 40, many of them derived from measured gaps. They were 0.91 and 0.93 eV off (root mean square). Half of the valence offsets were within 0.38 eV, but 19 missed by over 1 eV, and the worst by 3.9 eV. Sorted afterwards, those with a face that is said to be made neutral by a partly filled plane, or with a warning of a field, did no better than predicting no change, and those with a gap of over 6 eV were about 1.2 eV off. The work and the dipole are unchecked. About a fifth of the library was added after this comparison: most of its magnets, ordered alloys and semimetals, every crystal of over 24 atoms, and those with Pr, Nd or a noble gas.", "properties": {"valence offset": {"bar": "missed, with a mean error in a change of 0.92 eV, against a bar of 0.35 and 1.76 for predicting no change", "least_change_taken_as_resolved": "0.95 eV"}, "conduction offset": {"bar": "missed, with a mean error in a change of 0.70 eV, against a bar of 0.35 and 1.42 for predicting no change", "least_change_taken_as_resolved": "0.95 eV"}}}, "known_limit": "Our DFT code often warns that a k-mesh, which is shifted off Γ, lacks the crystal's symmetry. For 107 bulk crystals with that warning, the HSE06 gaps were within 0.1 eV of VASP's. Its effect on the slabs is untested.", "warnings": ["Nothing tests how far the two crystals would react in time, or whether this interface could be grown. Other faces, endings or oxygen contents can give very different values."], "caution": "Some of these results are doubtful; see the notes after them.", "substrate": {"formula": "IrF3", "space_group": "R-3c", "lattice_lengths_A": [4.888, 4.888, 13.604], "face": "(10-14)", "cells_in_the_ending": 1, "outer_planes_before_relaxing": "F₂, Ir₂F₂ at 0.9 Å, F₂ at 1.7 Å, F₂ at 2.7 Å", "on_the_relaxed_bare_face": "each element's outermost atom lies at a depth of 0.0 Å for F and 1.2 Å for Ir", "hse06_gap_eV": 3.23, "r2scan_rvv10_gap_without_spin_orbit_coupling_eV": 1.74, "spin_orbit_coupling_included": true, "bare_ionisation_energy_eV": 7.97, "bare_electron_affinity_eV": 4.74}, "film": {"formula": "HfO2", "space_group": "Fm-3m", "lattice_lengths_A": [5.038, 5.038, 5.038], "face": "(110)", "cells_in_the_ending": 1, "outer_planes_before_relaxing": "HfO₂, HfO₂ at 1.8 Å", "on_the_relaxed_bare_face": "each element's outermost atom lies at a depth of 0.0 Å for O and 0.2 Å for Hf", "note": "The lattice lengths are the unstrained crystal's, and the bare levels the strained film's.", "hse06_gap_eV": 5.43, "r2scan_rvv10_gap_without_spin_orbit_coupling_eV": 4.29, "spin_orbit_coupling_included": true, "bare_ionisation_energy_eV": 6.24, "bare_electron_affinity_eV": 0.8}, "fit": "2 cells of HfO₂(110) on 1 of IrF₃(10-14), with [001] along [1-210], in 35.4 Å² and 122 atoms; the film is strained by +1.6% and −3.0% in the plane and +0.0% along its normal", "values": {"valence_offset_eV": -1.24, "conduction_offset_eV": 0.96, "work_of_separation_J_per_m2": 3.46, "shortest_distance_across_A": 2.01, "interface_dipole_eV": -2.98, "alignment": "straddling (type I), with the lower conduction edge in IrF₃ and the higher valence edge in IrF₃"}, "standard_errors": {}, "definitions": {"valence_offset_eV": "The film's valence edge less the substrate's.", "conduction_offset_eV": "The film's conduction edge less the substrate's.", "work_of_separation_J_per_m2": "The energy to part the interface into two relaxed slabs, with the film still strained.", "shortest_distance_across_A": "The shortest distance between an atom of the substrate and one of the film.", "interface_dipole_eV": "How far joining raises the film's levels against the substrate's, from where a common vacuum level puts them."}, "search": ["the learned potential PET-MAD, with D3's dispersion, relaxed 30 placings of 3 pairs of endings, and has a work of separation of 3.46 J/m² for this one", "IrF₃ ends, before relaxing and in one cell of its face, in F₂, Ir₂F₂ at 0.9 Å, F₂ at 1.7 Å, F₂ at 2.7 Å", "HfO₂ ends, before relaxing and in one cell of its face, in HfO₂, HfO₂ at 1.8 Å"], "other_endings": ["in the same DFT with IrF₃ ending in F, F at 0.9 Å, Ir₂F₂ at 1.8 Å, F₂ at 2.7 Å (the cut goes through a plane of F₂, and leaves it partly filled, with F), which ranks 0.17 J/m² behind: valence offset −1.28 eV, conduction offset +0.92 eV, dipole −3.00 eV and work of separation 3.46 J/m², with a bare ionisation energy of 7.95 eV for IrF₃ and Hf–F nearest across (its joined cell's furthest atom, of F, moved 2.59 Å; less sure, for next to no gap in the joined cell, states deep in a bare slab's gap, a rearranged joined cell and a rearranged bare slab)"], "bonding": "shortest distance across 2.01 Å (Hf–F, the film's atom first); contacts within 1.17 times their covalent radii and 0.7 Å of both atoms' shortest: Hf–F 5.7 per nm² at 2.01 Å, O–Ir 5.7 per nm² at 2.05 Å", "structure": {"cell_A": [[4.888, 0.0, 0.0], [0.0, 7.24, 0.0], [0.0, 0.0, 51.2]], "symbols": "F F Ir Ir F F F F F F Ir Ir F F F F F F Ir Ir F F F F F F Ir Ir F F F F F F Ir Ir F F F F F F Ir Ir F F F F F F Ir Ir F F F F Hf O O Hf O O Hf O O Hf O O Hf O O Hf O O Hf O O Hf O O Hf O O Hf O O Hf O O Hf O O Hf O O Hf O O Hf O O Hf O O Hf O O Hf O O Hf O O Hf O O Hf O O Hf O O", "substrate_atoms": 56, "positions_from_the_learned_potential_A": [[1.27, 2.89, 6.88], [3.62, 6.5, 6.88], [4.87, 5.77, 8.1], [0.01, 2.15, 8.1], [0.89, 0.33, 8.01], [4.0, 3.95, 8.0], [3.28, 1.28, 9.03], [1.6, 4.9, 9.03], [4.13, 6.01, 9.93], [0.76, 2.38, 9.93], [2.44, 1.65, 10.81], [2.45, 5.27, 10.81], [3.31, 3.45, 10.79], [1.58, 7.07, 10.79], [0.8, 4.52, 11.68], [4.08, 0.9, 11.68], [1.65, 2.02, 12.63], [3.23, 5.64, 12.63], [4.89, 4.9, 13.49], [4.89, 1.28, 13.49], [0.87, 6.71, 13.49], [4.02, 3.09, 13.49], [3.23, 0.54, 14.34], [1.65, 4.16, 14.34], [4.1, 5.32, 15.28], [0.79, 1.7, 15.28], [2.44, 0.96, 16.14], [2.44, 4.58, 16.14], [3.31, 2.77, 16.14], [1.58, 6.39, 16.14], [0.79, 3.84, 17.0], [4.1, 0.22, 17.0], [1.65, 1.38, 17.93], [3.23, 5.0, 17.93], [4.89, 4.26, 18.79], [4.89, 0.64, 18.79], [0.87, 6.07, 18.79], [4.02, 2.45, 18.79], [3.23, 7.14, 19.65], [1.65, 3.52, 19.65], [4.07, 4.65, 20.59], [0.81, 1.03, 20.59], [2.47, 0.26, 21.46], [2.42, 3.88, 21.46], [3.31, 2.08, 21.48], [1.59, 5.7, 21.47], [0.75, 3.15, 22.3], [4.15, 6.8, 22.29], [1.73, 0.62, 23.3], [3.17, 4.24, 23.3], [4.83, 3.49, 24.14], [0.07, 7.1, 24.14], [0.9, 5.28, 24.17], [4.0, 1.66, 24.23], [3.29, 6.21, 24.74], [1.59, 2.57, 24.76], [2.47, 5.96, 44.08], [3.66, 4.15, 44.32], [1.29, 4.15, 44.32], [0.03, 4.15, 42.65], [1.23, 5.96, 42.5], [3.7, 2.34, 42.5], [2.48, 2.35, 40.66], [3.71, 4.15, 40.73], [1.28, 4.15, 40.72], [0.03, 4.15, 38.94], [1.25, 2.34, 38.94], [3.7, 5.96, 38.94], [2.48, 2.34, 37.16], [3.69, 4.15, 37.16], [1.26, 4.15, 37.16], [0.03, 4.15, 35.38], [1.25, 2.34, 35.38], [3.7, 2.34, 35.38], [2.48, 2.34, 33.6], [3.69, 4.15, 33.6], [1.26, 4.15, 33.6], [0.03, 4.15, 31.82], [1.25, 2.34, 31.82], [3.7, 2.34, 31.82], [2.46, 2.3, 30.06], [3.71, 4.22, 30.13], [1.28, 4.06, 29.9], [0.08, 4.1, 28.2], [1.23, 2.08, 28.06], [3.67, 2.54, 28.33], [2.57, 2.39, 26.52], [4.0, 3.74, 26.01], [1.54, 4.19, 26.78], [2.47, 2.34, 44.08], [3.66, 0.53, 44.32], [1.29, 0.53, 44.32], [0.03, 0.53, 42.65], [1.23, 2.34, 42.5], [3.7, 5.96, 42.5], [2.48, 5.97, 40.66], [3.71, 0.53, 40.73], [1.28, 0.53, 40.72], [0.03, 0.53, 38.94], [1.25, 5.96, 38.94], [3.7, 2.34, 38.94], [2.48, 5.96, 37.16], [3.69, 0.53, 37.16], [1.26, 0.53, 37.16], [0.03, 0.53, 35.38], [1.25, 5.96, 35.38], [3.7, 5.96, 35.38], [2.48, 5.96, 33.6], [3.69, 0.53, 33.6], [1.26, 0.53, 33.6], [0.03, 0.53, 31.82], [1.25, 5.96, 31.82], [3.7, 5.96, 31.82], [2.49, 5.93, 30.06], [3.69, 0.44, 29.89], [1.26, 0.59, 30.13], [4.86, 0.47, 28.17], [1.26, 6.14, 28.34], [3.7, 5.7, 28.08], [2.37, 5.98, 26.52], [3.36, 0.58, 26.79], [0.88, 0.04, 26.02]], "relaxed_positions_A": [[1.27, 2.89, 6.88], [3.62, 6.5, 6.88], [4.87, 5.77, 8.1], [0.01, 2.15, 8.1], [0.89, 0.33, 8.01], [4.0, 3.95, 8.0], [3.28, 1.28, 9.03], [1.6, 4.9, 9.03], [4.13, 6.01, 9.93], [0.76, 2.38, 9.93], [2.44, 1.65, 10.81], [2.45, 5.27, 10.81], [3.31, 3.45, 10.79], [1.58, 7.07, 10.79], [0.8, 4.52, 11.68], [4.08, 0.9, 11.68], [1.65, 2.02, 12.63], [3.23, 5.64, 12.63], [4.89, 4.9, 13.49], [4.89, 1.28, 13.49], [0.87, 6.71, 13.49], [4.02, 3.09, 13.49], [3.23, 0.54, 14.34], [1.65, 4.16, 14.34], [4.1, 5.32, 15.28], [0.79, 1.7, 15.28], [2.44, 0.96, 16.14], [2.44, 4.58, 16.14], [3.31, 2.77, 16.14], [1.58, 6.39, 16.14], [0.79, 3.84, 17.0], [4.1, 0.22, 17.0], [1.65, 1.38, 17.93], [3.23, 5.0, 17.93], [4.89, 4.26, 18.79], [4.89, 0.64, 18.79], [0.87, 6.07, 18.79], [4.02, 2.45, 18.79], [3.23, 7.14, 19.65], [1.65, 3.52, 19.65], [4.08, 4.66, 20.59], [0.81, 1.04, 20.59], [2.46, 0.29, 21.45], [2.43, 3.91, 21.45], [3.31, 2.1, 21.46], [1.58, 5.72, 21.45], [0.74, 3.18, 22.27], [4.16, 6.82, 22.27], [1.74, 0.67, 23.29], [3.16, 4.29, 23.28], [4.82, 3.53, 24.11], [0.07, 7.15, 24.11], [0.9, 5.32, 24.14], [3.99, 1.7, 24.19], [3.29, 6.25, 24.7], [1.58, 2.62, 24.72], [2.46, 5.99, 44.03], [3.66, 4.18, 44.26], [1.29, 4.18, 44.27], [0.02, 4.18, 42.6], [1.22, 5.99, 42.45], [3.69, 2.37, 42.44], [2.47, 2.38, 40.6], [3.71, 4.18, 40.67], [1.27, 4.18, 40.67], [0.03, 4.18, 38.89], [1.24, 2.37, 38.89], [3.7, 5.99, 38.89], [2.47, 2.37, 37.11], [3.69, 4.18, 37.11], [1.26, 4.18, 37.1], [0.03, 4.18, 35.32], [1.24, 2.37, 35.32], [3.7, 2.37, 35.32], [2.47, 2.37, 33.54], [3.69, 4.18, 33.54], [1.26, 4.18, 33.54], [0.03, 4.18, 31.76], [1.24, 2.37, 31.76], [3.7, 2.37, 31.76], [2.46, 2.33, 29.99], [3.71, 4.25, 30.07], [1.27, 4.09, 29.85], [0.08, 4.15, 28.13], [1.24, 2.13, 28.02], [3.69, 2.57, 28.28], [2.57, 2.44, 26.47], [4.03, 3.78, 25.98], [1.56, 4.24, 26.75], [2.46, 2.37, 44.03], [3.66, 0.56, 44.26], [1.29, 0.56, 44.27], [0.02, 0.56, 42.6], [1.22, 2.37, 42.45], [3.69, 5.99, 42.44], [2.47, 6.0, 40.6], [3.71, 0.56, 40.67], [1.27, 0.56, 40.67], [0.03, 0.56, 38.89], [1.24, 5.99, 38.89], [3.7, 2.37, 38.89], [2.47, 5.99, 37.11], [3.69, 0.56, 37.11], [1.26, 0.56, 37.1], [0.03, 0.56, 35.32], [1.24, 5.99, 35.32], [3.7, 5.99, 35.32], [2.47, 5.99, 33.54], [3.69, 0.56, 33.54], [1.26, 0.56, 33.54], [0.03, 0.56, 31.76], [1.24, 5.99, 31.76], [3.7, 5.99, 31.76], [2.49, 5.95, 29.99], [3.68, 0.48, 29.85], [1.24, 0.63, 30.08], [4.85, 0.52, 28.11], [1.24, 6.18, 28.29], [3.69, 5.75, 28.03], [2.36, 6.04, 26.47], [3.34, 0.62, 26.75], [0.87, 0.1, 25.99]], "largest_force_eV_per_A": 0.025}, "notes_on_the_results": {"warnings": ["Alone, the slab of IrF₃ has states deep in its gap, as a face that isn't fully reconstructed does. Its bare levels, the dipole and the work may therefore be far from a real surface's, and so may the line-up where the crystals hardly bond."]}, "run_times": ["structure search with the learned potential PET-MAD and D3 (122 atoms): 284 s on 16 vCPUs (Intel Xeon).", "r²SCAN+rVV10 potentials and edges of a bulk crystal in our DFT code, 2 runs (3 to 8 atoms): 5 to 7 s each on 16 vCPUs (AMD EPYC, Intel Xeon).", "HSE06 band edges of a bulk crystal in our DFT code, 2 runs (3 to 8 atoms): 8 to 9 s each on 16 vCPUs (AMD EPYC, Intel Xeon).", "r²SCAN+rVV10 relaxation of a slab in our DFT code, 5 runs (56 to 122 atoms): 61 to 494 s each on 16 vCPUs (Intel Xeon).", "r²SCAN+rVV10 single point of a slab in our DFT code, 5 runs (56 to 122 atoms): 45 to 281 s each on 16 vCPUs (Intel Xeon)."]}